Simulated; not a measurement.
{"property": "segregation of a dopant, solute or vacancy to a planar fault", "host": "W", "host_structure": "bcc", "fault": "coherent twin boundary on (1 1 2)", "guest": "interstitial B", "series": ["Interstitials at the coherent twin boundary on (1 1 2) in bcc W"], "definition": "A segregation energy is that of the cell with the guest at a site, less that with it at the reference, 6.5 Å from the fault's middle. A negative one means that the fault binds the guest. The crystal is mirrored across the boundary.", "method": "r²SCAN, with plane waves and PAW, in a fixed periodic cell of 168 sites, in which the faults lie 18 Å apart and the guest 9.0 Å from its images. The learned potential PET-MAD, which knows no charge, relaxed 20 starts, in the empty spheres near the fault and far from it. r²SCAN relaxed every atom from 4 starts, among them the potential's lowest forms, keeping each start's symmetry, with each grain's centre held sideways. The plane waves faded out smoothly about a cutoff of 330 eV, with Gaussian smearing of 0.2 eV, and energies are taken to zero width. It was relaxed on 4×4×1 k-points, and its energy is on 7×7×2. The DFT code's search for lower electronic states ran on each final structure, on the coarser mesh, and included magnetic ones. PBEsol and RPBE repeated the main sites as single points on r²SCAN's structures, at 330 and 330 eV. The structures were scaled by 0.995 for PBEsol and 1.009 for RPBE, which brings the pure host to that functional's own volume. There is no spin–orbit coupling, and no vibration or temperature. Neighbours are listed out to 3.35 Å, or to 1.22 times the nearest one's distance if that is more.", "known_errors": "These segregation energies haven't been checked against measurements. Wider or longer cells, or denser k-meshes, moved the energies of ten substitutional solutes in nonmagnetic elemental metals by 0.005 eV (5%) on average, and at most by 0.02. Larger cells weren't tried in compounds. A search with three times the starts and no symmetry changed one of 13 cases drawn at random, none of them an interstitial, by over 0.01 eV. That was Ni in TiN, by 0.06, which can leave its site in several directions. A metal's expansion is an estimate, corrected by the finer mesh's stress and a guessed stiffness, and can differ by 0.05 Å from its relaxed structure's.", "doubts": ["This cell is narrow for an interstitial's strain in a bcc metal, and no wider one was tried.", "Some of these results are doubtful; see the notes after them."], "segregation_energy_on_the_lowest_site_found_in_the_fault's_own_layers_eV": {"r2SCAN": -1.586, "PBEsol": -1.549, "RPBE": -1.459}, "sites": [{"height_ang": 0.0, "segregation_energy_eV": {"r2SCAN": -1.586, "PBEsol": -1.549, "RPBE": -1.459}, "r2SCAN": {"neighbours_ang": "2 W at 2.080, 2 W at 2.085, 2 W at 2.246, 2 W at 3.301", "bader_charge_e": -1.3, "segregation_on_the_coarser_mesh_eV": -1.568}}, {"height_ang": 1.3, "segregation_energy_eV": {"r2SCAN": -0.802}, "r2SCAN": {"neighbours_ang": "1 W at 1.983, 1 W at 1.998, 3 W at 2.211, 1 W at 2.215", "bader_charge_e": -1.27, "segregation_on_the_coarser_mesh_eV": -0.797}}, {"height_ang": -4.57, "r2SCAN": {"neighbours_ang": "2 W at 1.970, 2 W at 2.204, 2 W at 2.211", "bader_charge_e": -1.28, "segregation_on_the_coarser_mesh_eV": 0.089}}, {"height_ang": -6.51, "role": "the reference", "stands_at_eV": 0.0, "r2SCAN": {"neighbours_ang": "2 W at 1.977, 2 W at 2.208, 2 W at 2.212", "bader_charge_e": -1.29}}], "relaxation_volume_at_the_reference_from_the_cell's_pressure_r2SCAN_ang3": 9.4, "clean_fault_r2SCAN": {"energy_mJ_per_m2": 827, "expansion_along_the_normal_ang": 0.09, "volume_for_each_site_ang3": 16.0}, "perfect_crystal_r2SCAN": {"space_group": "Im-3m (229)", "unstrained_cell_to_which_the_indices_refer": {"a_ang": 3.169, "b_ang": 3.169, "c_ang": 3.169, "alpha": 90.0, "beta": 90.0, "gamma": 90.0}, "bulk_modulus_at_fixed_shape_and_sites_GPa": 319}, "structures_r2SCAN": {"about": "The atoms are those nearest the guest, in Å from it, with z along the fault's normal.", "cell_ang": [[0.0, -8.963, 0.0], [8.233, 4.482, 0.0], [0.0, 0.0, 36.425]], "at_a_height_of_0.0_ang": ["B 0.000 0.000 0.000", "W -1.444 0.000 -1.498", "W -1.444 0.000 1.498", "W 1.488 0.000 -1.460", "W 1.488 0.000 1.460", "W -0.328 -2.222 0.000", "W -0.328 2.222 0.000", "W 2.414 -2.252 0.000", "W 2.414 2.252 0.000", "W 0.526 -2.242 -2.663", "W 0.526 -2.242 2.663", "W 0.526 2.242 -2.663", "W 0.526 2.242 2.663", "W -3.117 2.229 0.000", "W -3.117 -2.229 0.000", "W -0.389 0.000 -3.968", "W -0.389 0.000 3.967", "W -2.224 2.254 -2.662", "W -2.224 2.254 2.662", "W -2.224 -2.254 -2.662", "W -2.224 -2.254 2.662", "W -4.101 0.000 -1.383", "W -4.101 0.000 1.383", "W 2.366 0.000 -3.987", "W 2.366 0.000 3.987", "W 3.274 -2.238 -2.651", "W 3.274 -2.238 2.651", "W 3.274 2.238 -2.651", "W 3.274 2.238 2.651", "W -1.303 -4.482 -1.372"], "at_the_reference": ["B 0.000 0.000 0.000", "W 1.141 0.000 1.614", "W -1.151 0.000 -1.607", "W 1.791 0.000 -1.289", "W -1.798 0.000 1.283", "W -0.002 -2.212 -0.001", "W -0.002 2.212 -0.001", "W 2.748 -2.235 0.019", "W 2.748 2.235 0.019", "W -0.875 -2.239 2.608", "W -0.875 2.239 2.608", "W -2.753 2.236 -0.023", "W -2.753 -2.236 -0.023", "W 0.865 -2.239 -2.620", "W 0.865 2.239 -2.620", "W 3.742 0.000 1.313", "W 1.883 -2.287 2.636", "W 1.883 2.287 2.636", "W -0.031 0.000 -3.975", "W -1.892 2.284 -2.648", "W -1.892 -2.284 -2.648", "W 0.032 0.000 3.977", "W -3.753 0.000 -1.318", "W -2.700 0.000 3.902", "W 2.700 0.000 -3.913", "W 0.929 4.482 1.305", "W -0.939 -4.482 -1.312", "W 2.831 0.000 3.956", "W -2.829 0.000 -3.958", "W 3.600 -2.232 -2.609"]}, "notes_on_the_results": {"doubts": ["Octahedral voids that are alike in the perfect crystal probably differ in this cell by their direction. For N and O in Mo, two such voids far from the twin differ by 0.04 eV in r²SCAN, which is 3% of the main value but can exceed a lesser site's whole energy."]}, "run_times": ["r²SCAN relaxation of the perfect crystal, in the DFT code (1 atoms): 11 s on 8 vCPUs (AMD EPYC).", "a search of a boundary's structures on the learned potential PET-MAD (28 atoms): 39 s on 16 vCPUs (Intel Xeon).", "r²SCAN relaxation of a fault, with single points of it and of the perfect crystal, in the DFT code (28 atoms): 978 s on 16 vCPUs (AMD EPYC).", "a search of a guest's sites and forms on the learned potential PET-MAD (168 atoms): 54 s on 16 vCPUs (AMD EPYC).", "r²SCAN runs of the wide cell without a guest, in the DFT code, 2 runs (168 atoms): 298 to 742 s each on 16 vCPUs (AMD EPYC, Intel Xeon).", "r²SCAN relaxation and single point of a guest at one site, in the DFT code, 4 runs (169 atoms): 60 to 76 s each on one H100.", "PBEsol search for the perfect crystal's volume, in the DFT code (1 atoms): 5 s on 8 vCPUs (AMD EPYC).", "PBEsol single points on r²SCAN's structures, in the DFT code, 2 runs (169 atoms): 30 to 39 s each on one H100.", "RPBE search for the perfect crystal's volume, in the DFT code (1 atoms): 5 s on 8 vCPUs (AMD EPYC).", "RPBE single points on r²SCAN's structures, in the DFT code, 2 runs (169 atoms): 31 to 56 s each on one H100."]}